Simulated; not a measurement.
{"series": "Thermal ALD from Co(CO)3(NO) and Si3H8", "what_changes": "the film or its face", "about": "These values are gathered from the members' own records, and the series may have further members that aren't given here. A pair of members is compared in the methods that have both. The methods disagree on it if two put it in opposite orders, each by more than any stated margin, and it's otherwise too close to tell if one is within that margin. Signs are counted likewise. A percentage is null where the mean size is within the margin. Agreement between methods doesn't show that they're right.", "quantities": [{"quantity": "the width of the film's window of self-limited growth up to 400 °C, in K (25 for each temperature in it)", "methods_and_checks": ["Our own mean-field simulations of thermal ALD on one face of the film, every 25 °C from 50 to 650 °C, with rate constants from plane-wave DFT: rev-vdW-DF2's structures and vibrations, and each functional's single points. Doses are 10 Pa of the precursor for 2 s and 100 Pa of each co-reactant for 10 s. optB88-vdW is close kin to rev-vdW-DF2, and RPBE has no dispersion, which can give a molecule a false barrier to landing. The model has only the film's own surface and buries free carbon only where a quantity says so, so it can miss the decomposition that ends a real window. It assumes that by-products never return, so that an uphill cycle can run, that a dose of Si or B limits itself, and that just one layer of a compound film can react in a cycle, and mixes freely. It also assumes that H and a co-reactant's own species don't crowd the precursor's, though in DFT's layers they do. Many windows rest on that, so a note gives rev-vdW-DF2's value with shared crowding where it differs. Each cycle has its own list of steps, whose choice can change a carbon-bearing precursor's growth hundreds of times, and decide whether there is any. A full layer can jam, since a step's products need their whole size in it, which can give a false lack of growth. Growth can be very sensitive to those sizes: making one residue 7% smaller cut one cycle's a hundredfold, and giving fragments that differ only in H their own sizes, in place of one, moved some onsets by over 200 K, in several functionals alike. Growth counts as the film's where it's near its composition, the precursor doesn't go on depositing with its residues, and no one foreign solid stays favoured, with over one atom a nm² of its foreign elements on the face, through all the doses (in unlimited growth, the precursor's) of the last cycle, or of most of the last ones where they swing. One usually is after some dose, so a real film may be impure. Growth doesn't count as self-limited where a longer dose of the precursor, or of a co-reactant with Al or Zn, was found to raise the deposit steeply, to several layers. All four functionals put every checked deposition from a halide, a carbonyl or RuO4 too far uphill, by about half of its enthalpy's mean size, so a lack of growth, or etching, may be false even where they agree. This model missed our pass mark against published processes (70% of each outcome right, and temperatures within 50 K, better than guessing their median and 75% in order). So did an earlier version, whose cases guided its changes. It ran at its own doses, on flat faces, and is fitted to no case, but wasn't built blind to any. Growth counted, self-limited or not, at any temperature that the paper tried, unless one foreign solid stayed favoured. The figures are rev-vdW-DF2's. Its new cases are too few for a pass. Of 6 processes that grew the metal, it grew it in 3, but all of those are just old cases with one more dose. In 6 that grew an oxide or a nitride, it grew no metal, but nothing else either. For 7 precursors, its temperatures of decomposition were a mean 219 K from the published ones (42% of the absolute temperature; +162 K with its sign), or 120 K (23%; +40 K) if their carbon can become graphite, against 85 K for guessing their median. Many of the published ones are only upper bounds, and one is disputed. On the old cases, which are no test of the changes, it grew the metal in 19 of the 24 that did (RPBE in 4, and rev-vdW-DF2 in 2 if every adsorbate crowds every other), and wrongly in 3 of the 11 that didn't. It was off by 78 K (16%; +58 K) in 18 lowest reported temperatures of growth, against 47 K for guessing, and by 267 K (50%; +255 K) in 8 of decomposition, or 126 K (24%; +37 K) with graphite, against 86 K. Temperatures outside 50 to 650 °C count as those ends, and without graphite 9 of the 15 precursors didn't decompose below 650 °C. Most of the processes that grew the metal burn the ligands of Ru, Rh or Ir, and none confirms the model's growth from a chloride, or of a silicide or an aluminide. The model also missed our pass mark on published processes for Co, Cu, Ni, Pt, W and four nitrides, with no silicide or aluminide among them. They were listed beforehand, but the model was then changed after runs on closely related cycles, and a few weren't calculated. In rev-vdW-DF2 it grew the metal in 13 of 15 that did (7 if every adsorbate crowds every other, and 4 in RPBE), though two of those were only a Cu precursor's own decomposition. The count stayed at 13 until more of nitrogen's steps were added, which made it 14, but that came after these results had been seen, so the gain is no test. It grew the metal in just 2 of 12 more that had been set aside as poorer tests. It grew a conducting nitride in 2 of 10 that did, and only from 450 °C. Of 28 that gave an oxide, another nitride or nothing, it wrongly grew the conductor in 11 (4 with that crowding), and nothing in 14. With O₂ or O₃ as the only co-reactant, all 12 processes of Co, Cu, Ni and W really gave oxides, but it gave the metal in 7. It was off by a mean 122 K (23% of the absolute temperature; +89 K with its sign) in 11 lowest reported temperatures of growth, most of all on the nitrides, against 79 K for guessing their median. In 11 temperatures of decomposition, many only bounds and none on Cu or Ni, it was off by 264 K (51%; +264 K), or 135 K (26%; +84 K) with graphite, against 66 K. Those figures count as 650 °C the 2 that didn't grow below that, and the 7 that didn't decompose (1 with graphite)."], "members": [{"member": "CoSi(100)", "note": "Any metal from the precursor by itself grows at this compound face's rates, though it would soon cover the face, so such growth may be false. The precursor's carbon has no sink in the model's main runs, so any that stays shuts the face, and limits the growth by assumption. A lack of deposition by the precursor alone, or a window's upper end, is therefore no sign that it's stable. In the other limit, if its carbon can also become graphite with no barrier, which may be too easy, the precursor alone first goes on depositing at 200 °C in rev-vdW-DF2. Only bare C atoms and chains become graphite, so any other fragments can jam the face, and delay that by over 100 K. Growth counts as self-limited at 275 to 300 °C in RPBE, though it's unlimited at a lower temperature. Only thresholds tell the two apart, so it may still rise in step with the dose. In rev-vdW-DF2 at 400 °C a dose converts or removes nearly all of the main solid in the one layer within reach, so with a deeper reach it might go on. Near or below the simulated amounts of O*, DFT's layers rebuild the face or react, so their saturation is unsure, and a real face may go on reacting.", "rev-vdW-DF2": 0.0, "r²SCAN+rVV10": 0.0, "optB88-vdW": 0.0, "RPBE": 0.0}, {"member": "CoSi₂(110)", "note": "The precursor's carbon has no sink in the model's main runs, so any that stays shuts the face, and limits the growth by assumption. A lack of deposition by the precursor alone, or a window's upper end, is therefore no sign that it's stable. In the other limit, if its carbon can also become graphite with no barrier, which may be too easy, the precursor alone still stops up to 650 °C in rev-vdW-DF2. Other residues, or fragments that don't reach bare C, can still shut the face, so that is no sign of stability either. Near or below the simulated amounts of N* and O*, DFT's layers rebuild the face or react, so their saturation is unsure, and a real face may go on reacting.", "rev-vdW-DF2": 0.0, "r²SCAN+rVV10": 0.0, "optB88-vdW": 0.0, "RPBE": 0.0}, {"member": "CoSi₂(111)", "note": "The precursor's carbon has no sink in the model's main runs, so any that stays shuts the face, and limits the growth by assumption. A lack of deposition by the precursor alone, or a window's upper end, is therefore no sign that it's stable. In the other limit, if its carbon can also become graphite with no barrier, which may be too easy, the precursor alone still stops up to 650 °C in rev-vdW-DF2. Other residues, or fragments that don't reach bare C, can still shut the face, so that is no sign of stability either. Near or below the simulated amounts of N* and O*, DFT's layers rebuild the face or react, so their saturation is unsure, and a real face may go on reacting.", "rev-vdW-DF2": 0.0, "r²SCAN+rVV10": 0.0, "optB88-vdW": 0.0, "RPBE": 0.0}], "agreement": {"margin": 25.0, "all methods but RPBE": {"on_each_member's_sign": {"agree": 0, "disagree": 0, "too_close_to_tell": 3}, "on_each_pair's_order": {"agree": 0, "disagree": 0, "too_close_to_tell": 3}}, "all methods": {"on_each_member's_sign": {"agree": 0, "disagree": 0, "too_close_to_tell": 3}, "on_each_pair's_order": {"agree": 0, "disagree": 0, "too_close_to_tell": 3}}, "r²SCAN+rVV10 against rev-vdW-DF2": {"on_each_member's_sign": {"agree": 0, "disagree": 0, "too_close_to_tell": 3}, "on_each_pair's_order": {"agree": 0, "disagree": 0, "too_close_to_tell": 3}, "mean_difference": 0.0, "mean_absolute_difference_as_percent_of_the_mean_size": null, "mean_absolute_difference_in_changes_between_members_as_percent_of_their_mean_size": null}, "optB88-vdW against rev-vdW-DF2": {"on_each_member's_sign": {"agree": 0, "disagree": 0, "too_close_to_tell": 3}, "on_each_pair's_order": {"agree": 0, "disagree": 0, "too_close_to_tell": 3}, "mean_difference": 0.0, "mean_absolute_difference_as_percent_of_the_mean_size": null, "mean_absolute_difference_in_changes_between_members_as_percent_of_their_mean_size": null}, "RPBE against rev-vdW-DF2": {"on_each_member's_sign": {"agree": 0, "disagree": 0, "too_close_to_tell": 3}, "on_each_pair's_order": {"agree": 0, "disagree": 0, "too_close_to_tell": 3}, "mean_difference": 0.0, "mean_absolute_difference_as_percent_of_the_mean_size": null, "mean_absolute_difference_in_changes_between_members_as_percent_of_their_mean_size": null}}}]}